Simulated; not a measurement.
{"series": "Single impacts of an atom at 25 eV on amorphous SiO₂ with 4.1 Si–CH₃ per nm², along the normal, aimed at point 1 of an evenly scattered sequence", "what_changes": "the projectile", "about": "These values are gathered from the members' own records, and the series may have further members that aren't given here. A pair of members is compared in the methods that have both. The methods disagree on it if two put it in opposite orders, each by more than any stated margin, and it's otherwise too close to tell if one is within that margin. Signs are counted likewise. A percentage is null where the mean size is within the margin. Agreement between methods doesn't show that they're right.", "quantities": [{"quantity": "the share of its energy that the projectile takes away, in %", "methods_and_checks": ["Each value is from one trajectory of a neutral atom into a slab at rest, by Born–Oppenheimer dynamics in VASP in the functional that is named. It hasn't been checked against measurements. The periodic cells are small, which can change what leaves and the damage. Such cells were tested against much larger ones with Ar, on a learned potential. Where either cell lost an atom off its top, both lost as many in about 70%. The counts of broken bonds differed by 28% of their mean. Bonds are judged by distance."], "members": [{"member": "H", "note": "In r²SCAN: The H goes right through the slab, and keeps 23.47 eV (93.9% of its energy). Nothing else leaves within 84 fs. No bond is left broken or new. Its own record lists a doubt."}, {"member": "O", "note": "In r²SCAN: The O hasn't left by the end, when it's 5.3 Å beneath the host's top, with 1.8 eV of kinetic energy. It's hardly moving along the normal. It's then within a bond's length of 1 H. Nothing leaves within 102 fs. Loose when it was stopped, with its fate open: OH (with the projectile, 4.8 Å beneath the host's top, hardly moving along the normal). The computing time ran out before the impact was over, so the slab wasn't relaxed. The run in r²SCAN was stopped early, at 102 fs. Its own record lists a doubt."}, {"member": "Ar", "note": "In r²SCAN: The Ar is reflected, and keeps 1.14 eV (4.6% of its energy). Nothing else leaves within 575 fs. No bond is left broken or new. Its own record lists a doubt.", "r²SCAN": 4.6}, {"member": "Kr", "note": "In r²SCAN: The Kr is reflected, and keeps 2.06 eV (8.2% of its energy). Nothing else leaves within 678 fs. No bond is left broken or new. Its own record lists a doubt.", "r²SCAN": 8.2}, {"member": "Xe", "note": "In r²SCAN: The Xe hasn't left by the end, when it's 0.7 Å above the host's top, with 0.9 eV of kinetic energy. Once relaxed it lies 0.5 Å above the host's top, 3.56 Å from the nearest H. Nothing leaves within 896 fs. Once relaxed, atoms of the slab that have moved by over 1 Å: 1 Si, 2 C, 2 O and 15 H (the deepest began 2.0 Å beneath the host's top), of which 8 took a like atom's place (8 with no change of bonds, as when a group turns). The furthest move is 4.67 Å. Bonds between its remaining atoms that are broken: none. New ones: none. Its own record lists a doubt."}]}, {"quantity": "the projectile's greatest depth beneath the host's highest atom, in Å", "methods_and_checks": ["Each value is from one trajectory of a neutral atom into a slab at rest, by Born–Oppenheimer dynamics in VASP in the functional that is named. It hasn't been checked against measurements."], "members": [{"member": "H", "note": "It goes right through the slab. Its own record lists a doubt."}, {"member": "O", "note": "In r²SCAN it was still inside the slab, and might yet have gone deeper. The run in r²SCAN was stopped early, at 102 fs. Its own record lists a doubt."}, {"member": "Ar", "note": "Its own record lists a doubt.", "r²SCAN": 3.87}, {"member": "Kr", "note": "Its own record lists a doubt.", "r²SCAN": 3.86}, {"member": "Xe", "note": "Its own record lists a doubt.", "r²SCAN": 3.01}]}, {"quantity": "the greatest kinetic energy of any of the slab's atoms, in eV", "methods_and_checks": ["Each value is from one trajectory of a neutral atom into a slab at rest, by Born–Oppenheimer dynamics in VASP in the functional that is named. It hasn't been checked against measurements."], "members": [{"member": "H", "note": "Its own record lists a doubt.", "r²SCAN": 0.42}, {"member": "O", "note": "The run in r²SCAN was stopped early, at 102 fs. Its own record lists a doubt."}, {"member": "Ar", "note": "Its own record lists a doubt.", "r²SCAN": 4.09}, {"member": "Kr", "note": "Its own record lists a doubt.", "r²SCAN": 2.5}, {"member": "Xe", "note": "Its own record lists a doubt.", "r²SCAN": 1.68}]}, {"quantity": "the potential energy at the step with the greatest force on the projectile, in eV", "methods_and_checks": ["Single points in VASP on structures from one r²SCAN trajectory for each member, counted from the slab at rest and the projectile far away. All the methods share those structures, and what an impact leaves is partly chance, so their agreement doesn't make a jump between members a trend. No such energy has been checked against a measurement."], "members": [{"member": "H", "note": "Its own record lists a doubt.", "r²SCAN": 10.67, "r²SCAN+rVV10": 10.64, "PBEsol": 10.37, "RPBE": 10.8}, {"member": "O", "note": "The run in r²SCAN was stopped early, at 102 fs. Its own record lists a doubt."}, {"member": "Ar", "note": "Its own record lists a doubt.", "r²SCAN": 10.72, "r²SCAN+rVV10": 10.51, "PBEsol": 10.06, "RPBE": 11.44}, {"member": "Kr", "note": "Its own record lists a doubt.", "r²SCAN": 6.56, "r²SCAN+rVV10": 6.42, "PBEsol": 6.08, "RPBE": 7.22}, {"member": "Xe", "note": "Its own record lists a doubt.", "r²SCAN": 6.43, "r²SCAN+rVV10": 6.25, "PBEsol": 5.88, "RPBE": 7.11}], "agreement": {"margin": 0.2, "all methods": {"on_each_member's_sign": {"agree": 4, "disagree": 0}, "on_each_pair's_order": {"agree": 4, "disagree": 1, "too_close_to_tell": 1}}, "r²SCAN+rVV10 against r²SCAN": {"on_each_member's_sign": {"agree": 4, "disagree": 0}, "on_each_pair's_order": {"agree": 4, "disagree": 0, "too_close_to_tell": 2}, "mean_difference": -0.14, "mean_absolute_difference_as_percent_of_the_mean_size": 1.6, "mean_absolute_difference_in_changes_between_members_as_percent_of_their_mean_size": 3.4}, "PBEsol against r²SCAN": {"on_each_member's_sign": {"agree": 4, "disagree": 0}, "on_each_pair's_order": {"agree": 4, "disagree": 0, "too_close_to_tell": 2}, "mean_difference": -0.498, "mean_absolute_difference_as_percent_of_the_mean_size": 5.8, "mean_absolute_difference_in_changes_between_members_as_percent_of_their_mean_size": 6.8}, "RPBE against r²SCAN": {"on_each_member's_sign": {"agree": 4, "disagree": 0}, "on_each_pair's_order": {"agree": 4, "disagree": 0, "too_close_to_tell": 2}, "mean_difference": 0.548, "mean_absolute_difference_as_percent_of_the_mean_size": 6.4, "mean_absolute_difference_in_changes_between_members_as_percent_of_their_mean_size": 10.5}}}]}